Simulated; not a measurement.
{"formula": "Cs2AsH", "space_group": "Cmcm", "property": "band gap", "method": {"name": "HSE06, without phonons or spin–orbit coupling, but for the values that name the coupling", "program": "dft", "known_error": "In our tests on 150 semiconductors to which it gave 1 to 4 eV, HSE06 missed the measured gap by 0.3 eV on average, and was up to about 1 eV too narrow in ionic ones."}, "notes": ["Coordinates of k are in the reciprocal axes of the conventional cell."], "structure": {"cell": {"a": 8.806, "b": 8.258, "c": 8.81}, "sites": [["Cs", "8e", 0.2476, 0, 0], ["As", "4c", 0, 0.2525, 0.25], ["H", "4c", 0, 0.4393, 0.25]], "relaxed_in": "r²SCAN+rVV10", "starting_structure": "a guess, made by putting other elements into another crystal's structure, and relaxing or resizing it with learned potentials"}, "values": {"band_gap_eV": 1.62, "gap_type": "indirect, but nearly direct", "valence_top_at": "zone-boundary point k = (1, 0, 0)", "conduction_bottom_at": "Γ", "least_direct_gap_eV": 1.65, "least_direct_gap_at": "Γ", "band_gap_with_spin_orbit_eV": 1.6}, "ground_state": {"method": "r²SCAN+rVV10", "program": "dft", "energy_above_hull_meV_per_atom": 0, "band_gap_eV": 1.09, "magnetic_order": "none"}, "notes_on_the_results": {"notes": ["The gap with spin–orbit coupling is HSE06's, less the 0.02 eV that the coupling takes from the gap in r²SCAN on this structure."]}, "run_times": {"this_property": ["HSE06 single point with band energies (8 atoms, 63 k-points, bands at 7 k-points): 19 s on 16 vCPUs (Intel Xeon).", "r²SCAN single point, 2 runs (8 atoms): 10 s (32 k-points) and 11 s (108 k-points) on 4 vCPUs (AMD EPYC).", "r²SCAN single point with band energies, 2 runs (8 atoms, 32 k-points): 9 s (bands at 58 k-points) and 11 s (bands at 23 k-points) on 4 vCPUs (AMD EPYC).", "r²SCAN+SOC single point with band energies (8 atoms, 32 k-points, with a search for the band edges over many further k-points): 12 s on 16 vCPUs (Intel Xeon).", "Together these used 11 vCPU-minutes.", "Of these, the runs added for a study of the band edges with spin–orbit coupling (methods run: r²SCAN, r²SCAN+SOC) used 5.9 vCPU-minutes.", "A calculation may also rest on runs that weren't added for it."]}}